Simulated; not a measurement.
{"formula": "Hf2MnNi3", "space_group": "P6_3/mmc", "property": "orbital make-up of the electronic states", "method": {"name": "r²SCAN, with Löwdin's projections of the states", "program": "our DFT code", "known_error": "In our tests on 61 crystals, our DFT code and VASP agreed within 0.05 eV on a centre and 1 point on a share nine times in ten, but another choice of orbitals often changes a share by 10 to 60% of itself, and typically moves a centre by 0.1 eV, or by 0.3 for an early metal's d and 0.7 for a metal's p."}, "notes": ["Our DFT code projects the states on free atoms' orbitals, made orthogonal by Löwdin's method, and our own script averages over energy, so counts and shares are approximate.", "A shell's centre is the mean energy of the middle 80% of its filled states, over all its element's atoms, and its marks are the means around their 10% and 90% points. Its count includes its share of the bonds, so a formally empty shell has one too.", "Energies are from the Fermi level, and states are counted down to −12 eV, or −17 for Hf 5d. A shell may have gaps between its marks, so its centre is a mean and needn't be a level. Weight in a distant band can pull a mark far out, and the centre too.", "Densities of states are of both spins, and are converged to about 5%, except beside narrow peaks and in dips. Those at the Fermi level are averaged over about 0.1 eV, so beside a steep edge they take in its tail.", "The rest of the states lies in shells that aren't named, such as most elements' outer s, or in no orbital, as between the atoms. Most metals' empty p shells aren't projected on, so their neighbours' counts and shares take in part of that weight.", "These states are calculated without spin–orbit coupling, which would split Hf 5d.", "The remaining notes are on the crystal's structure and ground state.", "r²SCAN can give a metal moments that are too large, or that the real one lacks, and can choose the wrong order."], "structure": {"cell": {"a": 4.952, "c": 7.954}, "sites": [["Hf", "4f", "1/3", "2/3", 0.0621], ["Mn", "2a", 0, 0, 0], ["Ni", "6h", 0.8308, 0.6616, 0.25]], "relaxed_in": "r²SCAN", "starting_structure": "a guess, made by putting other elements into a structure that a learned potential had relaxed, and scaling its cell"}, "values": {"filled_shells": {"Hf 5d": {"electrons_per_atom": 3.2, "centre_eV": -2.63, "lower_mark_eV": -4.9, "upper_mark_eV": -0.5}, "Mn 3d": {"electrons_per_atom": 5.7, "centre_eV": -2.69, "lower_mark_eV": -4.4, "upper_mark_eV": -0.8}, "Ni 3d": {"electrons_per_atom": 8.8, "centre_eV": -2.42, "lower_mark_eV": -3.9, "upper_mark_eV": -1.1}}, "states_at_the_fermi_level_per_eV_per_atom": 0.74, "mean_states_per_eV_per_atom_in_ranges_from_the_fermi_level": {"−1.5 to 0 eV": 1.02, "−0.3 to 0 eV": 0.64, "0 to 0.3 eV": 0.83, "0 to 1.5 eV": 0.94}, "shares_at_the_fermi_level_percent": {"Hf 5d": 39, "Ni 3d": 34, "Mn 3d": 11, "the rest": 16}, "states_at_the_fermi_level_per_eV_per_atom_of_its_element": {"Hf 5d": 0.88, "Mn 3d": 0.48, "Ni 3d": 0.5}}, "ground_state": {"method": "r²SCAN", "program": "our DFT code", "energy_above_hull_meV_per_atom": 35, "magnetic_order": "antiferromagnetic"}, "notes_on_the_results": {"notes": ["Within 1.5 eV of the Fermi level the density of states, per eV and atom and averaged over about 0.1 eV, is highest (2.04) at the lower end of that range. Within 1.5 eV of the Fermi level it is lowest (0.51) at +1.35 eV."]}, "run_times": {"this_property": ["Our DFT code, r²SCAN single point with density of states (24 atoms, 140 k-points, 936-point k-mesh for the density of states, spin-polarised): 5.2 min on 16 vCPUs (Intel Xeon)."]}}